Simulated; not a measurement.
{"formula": "BaV2P2", "space_group": "I4/mmm", "property": "orbital make-up of the electronic states", "method": {"name": "r²SCAN, with Löwdin's projections of the states", "program": "our DFT code", "known_error": "In our tests on 61 crystals, our DFT code and VASP agreed within 0.05 eV on a centre and 1 point on a share nine times in ten, but another choice of orbitals often changes a share by 10 to 60% of itself, and typically moves a centre by 0.1 eV, or by 0.3 for an early metal's d and 0.7 for a metal's p."}, "notes": ["Our DFT code projects the states on free atoms' orbitals, made orthogonal by Löwdin's method, and our own script averages over energy, so counts and shares are approximate.", "A shell's centre is the mean energy of the middle 80% of its filled states, over all its element's atoms, and its marks are the means around their 10% and 90% points. Its count includes its share of the bonds, so a formally empty shell has one too.", "Energies are from the Fermi level, and states are counted down to −17 eV. A shell may have gaps between its marks, so its centre is a mean and needn't be a level. Weight in a distant band can pull a mark far out, and the centre too.", "Densities of states are of both spins, and are converged to about 5%, except beside narrow peaks and in dips. Those at the Fermi level are averaged over about 0.1 eV, so beside a steep edge they take in its tail.", "The rest of the states lies in shells that aren't named, such as most elements' outer s, or in no orbital, as between the atoms. Most metals' empty p shells aren't projected on, so their neighbours' counts and shares take in part of that weight.", "The empty d shell of Ba is projected on for the shares, and not for the counts.", "The d shell of Ba is wide enough to take in part of the neighbours' states, so its weight at the Fermi level can be too high.", "These states are calculated without spin–orbit coupling, which would split Ba 5p."], "caution": "The crystal's structure or ground state is in some doubt; see the notes after the results.", "values": {"filled_shells": {"Ba 5p": {"electrons_per_atom": 6.0, "centre_eV": -13.93, "lower_mark_eV": -14.5, "upper_mark_eV": -13.0}, "V 3d": {"electrons_per_atom": 4.0, "centre_eV": -1.86, "lower_mark_eV": -4.7, "upper_mark_eV": -0.5}, "P 3p": {"electrons_per_atom": 4.2, "centre_eV": -3.44, "lower_mark_eV": -4.7, "upper_mark_eV": -2.1}}, "states_at_the_fermi_level_per_eV_per_atom": 0.099, "mean_states_per_eV_per_atom_in_ranges_from_the_fermi_level": {"−1.5 to 0 eV": 0.72, "−0.3 to 0 eV": 0.31, "0 to 0.3 eV": 0.13, "0 to 1.5 eV": 0.87}, "shares_at_the_fermi_level_percent": {"V 3d": 65, "Ba 5d": 19, "P 3p": 9, "the rest": 6}, "states_at_the_fermi_level_per_eV_per_atom_of_its_element": {"Ba 5d": 0.093, "V 3d": 0.16, "P 3p": 0.023}}, "structure": {"cell": {"a": 3.85, "c": 13.638}, "sites": [["Ba", "2a", 0, 0, 0], ["V", "4d", 0, 0.5, 0.25], ["P", "4e", 0, 0, 0.3558]], "relaxed_in": "r²SCAN", "starting_structure": "a guess, made by putting other elements into another crystal's structure, and relaxing or resizing it with learned potentials"}, "ground_state": {"method": "r²SCAN", "program": "our DFT code", "energy_above_hull_meV_per_atom": 25, "magnetic_order": "antiferromagnetic"}, "notes_on_the_results": {"notes": ["Within 1.5 eV of the Fermi level the density of states, per eV and atom and averaged over about 0.1 eV, is highest (1.28) at −0.95 eV. It stays above half of that from −1.23 to −0.38 eV. Within 1.5 eV of the Fermi level it is lowest (0.077) at +0.10 eV.", "The remaining notes are on the crystal's structure and ground state.", "Only some starts reach its moments, and DFT often gives such a metal moments that the real one lacks, so this one's may not be real.", "In its magnetic order, a distortion strains the crystal by up to 0.3%, which is averaged out in the structure that is given."]}, "run_times": {"this_property": ["Our DFT code, r²SCAN single point with density of states, 2 runs (10 atoms, 7×7×7 k-mesh, 2,028-point k-mesh for the density of states, spin-polarised): 35 to 49 s each on 16 vCPUs (AMD EPYC).", "Of these, the runs added for the analysis of the shells (methods run: r²SCAN) used 13 vCPU-minutes.", "Of these, the runs added for the analysis of the Fermi level (methods run: r²SCAN) used 9.3 vCPU-minutes.", "A calculation may also rest on runs that weren't added for it."]}}